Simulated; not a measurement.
{"property": "nucleation of a metal on a surface: a small cluster, flat against heaped", "metal": "Ti", "atoms": 2, "substrate": "bare AlN(10-10)", "series": ["Ti clusters on bare AlN(10-10), by the number of atoms", "Clusters of 2 atoms on bare AlN(10-10), by the metal", "Clusters of 2 Ti atoms, by the substrate"], "slab": "The slab was cut from the bulk crystal, with 4 bilayers and a bare, relaxed back. The lowest 2 are held. Its cell has 96 atoms.", "method": "Plane-wave PAW DFT, with a dipole correction, a 2×2 k-mesh and 0.03 eV of Gaussian smearing, from which the energies are extrapolated to none. r²SCAN+rVV10 (cutoff 510 eV) chose the structures. PBEsol (510 eV) and rev-vdW-DF2 (510 eV) relaxed those again wherever they give a value, with no wider search. All are on r²SCAN+rVV10's lattice. HSE06+D3(BJ) (510 eV) gives single points on r²SCAN+rVV10's structures. In the DFT code each final energy had a search for lower electronic states with collinear spins, which doesn't try every magnetic order. There is no spin–orbit, zero-point or thermal term, and no vibrations were calculated. The free atom is in each method's lowest state, which needn't be the real atom's.", "search": "The learned potentials PET-MAD-S v1.6.0 and PET-OMat-S v1.0.0 (with D3) and a third one relaxed 350 random, grown and altered starts, and any that split or came within 4.3 Å of its periodic image was dropped. r²SCAN+rVV10 at 450 eV on a 1×1 k-mesh shifted off Γ began to relax 10 of their low structures, and went on with 6, of which 4 had the full settings. A potential also chose some of the relaxations' steps, but every structure here ends on DFT's own forces (at most 0.06 eV/Å, or 0.08 in the other relaxed methods).", "definitions": "A cluster is heaped if an atom sits on top of others, or stands over 1.2 Å above one and clearly further from the slab, so an upright one counts. Any other is called flat, and can be tilted, puckered or even three-dimensional. Either may be a saddle. One under which a bond of the slab has parted counts apart, as reacted. Reactions, alloying and defects weren't searched for. But for their difference, the energies are of the lower of flat and heaped, and a positive binding is a gain.", "known_errors": "This method missed our own marks against measurements. In r²SCAN+rVV10, dimers' binding on metals had a median error of 47% (0.09 eV; always guessing the measured median gives 34%), too strong in 6 of 14, with the right sign in 10 of 11 changes over 0.1 eV. Lone atoms' binding, nearly all on metals, had a median error of 26% (0.53 eV; always guessing the measured median gives 15%), too strong in 21 of 26, with the right sign in 48 of 62 changes over 0.1 eV. Whether the flat cluster of six is the lower gave the observed wetting in 50 of 59 pairs, and wrongly said 'wets' in 9 and 'does not wet' in 0, while guessing that metals alone are wetted gets 50. No nitride, silica or passivated face was among these. A search of twice the effort from another seed, on 25 random pairs of this sort, ended over 0.1 eV lower for 8 of 129 structures and as much higher for 1 (by at most 1.2 eV, or 11% of that one's binding against free atoms). It found 6 forms that the first hadn't, and missed 3. With a denser mesh (and a metal one layer thicker) or a wider sheet, the binding per atom of 12 clusters of four against free atoms moved by at most 0.09 eV (2%). Heaped less flat moved by at most 0.11 eV (10% of its mean size), but for one case whose new search missed the lowest heap, by 2.0 eV.", "doubts": ["Some of these results are doubtful; see the notes after them."], "changes_of_form": ["In PBEsol the flat cluster reacted with the surface."], "forms_not_found": {"heaped": "Of the heaped structures that r²SCAN+rVV10 followed, 2 became flat."}, "structures_in_r²SCAN+rVV10": {"surface_cell_ang": [[10.56, 0.0], [-4.69, 8.77]], "flat": {"shape": "a line", "raised_atoms": 0, "distances_between_neighbours_ang": [2.97], "each_atom's_nearest_in_the_slab_ang": ["N 2.08, N 2.17", "N 2.03, N 2.21"], "heights_over_the_clean_slab's_highest_atom_but_H_ang": [1.59, 1.59], "largest_move_of_a_slab_atom_but_H_ang": 0.44, "bader_charge_e": 1.63, "atoms'_Hirshfeld_moments_muB": [1.9, 1.7], "moment_of_the_cell_muB": 4.0, "highest_filled_and_lowest_empty_level_on_the_mesh_from_the_vacuum_eV": [-3.76, -3.02], "binding_within_the_cluster_lifted_off_and_frozen_eV": 1.19, "binding_of_that_frozen_cluster_to_the_slab_eV": 5.88, "distance_to_its_periodic_image_ang": 8.0, "atoms_from_its_middle_ang": ["Ti 1.32 0.68 0.00", "Ti -1.32 -0.68 0.00"], "nearest_slab_atoms_ang": ["N -2.68 -1.05 -1.46", "N -0.08 0.37 -1.51", "N 2.55 1.70 -1.47", "Al -1.80 -2.84 -1.44", "Al 0.90 -1.49 -1.45", "Al -1.68 0.14 -2.50", "Al 1.00 1.57 -2.50", "Al 3.51 0.07 -1.58", "N 2.48 -1.17 -2.48", "N -0.23 -2.61 -2.47"]}}, "states_in_HSE06+D3(BJ)": {"flat": {"moment_of_the_cell_muB": 4.0, "highest_filled_and_lowest_empty_level_on_the_mesh_from_the_vacuum_eV": [-3.88, -2.61]}, "clean slab": {"band_edges_from_the_vacuum_on_a_2x2_mesh_through_Gamma_eV": [-6.3, -2.43]}}, "lone_adatom": {"binding_against_the_free_atom_eV": {"r²SCAN+rVV10": 3.65, "PBEsol": 4.36, "rev-vdW-DF2": 4.04, "HSE06+D3(BJ)": 3.55}, "in_r²SCAN+rVV10": {"each_atom's_nearest_in_the_slab_ang": ["N 2.02, N 2.03"], "heights_over_the_clean_slab's_highest_atom_but_H_ang": [1.49], "largest_move_of_a_slab_atom_but_H_ang": 0.33, "bader_charge_e": 0.83, "atoms'_Hirshfeld_moments_muB": [1.3], "moment_of_the_cell_muB": 2.0, "highest_filled_and_lowest_empty_level_on_the_mesh_from_the_vacuum_eV": [-3.86, -2.64]}}, "free_atom's_unpaired_electrons": {"r²SCAN+rVV10": 4.0, "PBEsol": 4.0, "rev-vdW-DF2": 3.5, "HSE06+D3(BJ)": 2.0}, "bulk_metal_cohesive_energy_eV": {"r²SCAN+rVV10": 4.88, "PBEsol": 5.82, "rev-vdW-DF2": 5.38}, "clean_slab_in_r²SCAN+rVV10": {"band_edges_from_the_vacuum_on_a_2x2_mesh_through_Gamma_eV": [-5.83, -2.68]}, "notes_on_the_results": {"doubts": ["The lone adatom is only metastable. A separate search found one that stretches or opens a bond of the surface, and is more strongly bound by 0.71 eV in rev-vdW-DF2 (15% of its binding) and 0.48 eV in r²SCAN+rVV10 (12% of its binding).", "With 2 Ti, a flat structure that was about 0.8 eV lower on the rough settings didn't keep that form as it was relaxed further. So the flat one that is left lies high, and the energies that would rest on it are left out."]}, "run_times": ["relaxations with a learned potential, and not DFT, 5 runs (97 to 98 atoms): 1 to 16 s each on one shared H100.", "search for a cluster's structures on the learned potential PET-MAD-S v1.6.0, 2 runs (97 to 98 atoms): 371 to 375 s each on 8 vCPUs (AMD EPYC, Intel Xeon).", "search for a cluster's structures on the learned potential PET-OMat-S v1.0.0, 2 runs (97 to 98 atoms): 222 to 415 s each on 8 vCPUs (AMD EPYC, Intel Xeon).", "r²SCAN+rVV10 points of a first look at a cluster, in the DFT code, 10 runs (97 to 98 atoms): 110 to 582 s each on 8 vCPUs (AMD EPYC, AMD EPYC 9755, Intel Xeon).", "r²SCAN+rVV10 points of a first look at a cluster (first steps chosen on PET-MAD-S v1.6.0, corrected to them), in the DFT code, 2 runs (97 to 98 atoms): 84 to 107 s each on 8 vCPUs (AMD EPYC).", "r²SCAN+rVV10 points of a first look at a cluster (first steps chosen on PET-OMat-S v1.0.0, corrected to them), in the DFT code, 5 runs (97 to 98 atoms): 116 to 364 s each on 8 vCPUs (AMD EPYC).", "r²SCAN+rVV10 points that relax a cluster (first steps chosen on PET-MAD-S v1.6.0, corrected to them), in the DFT code (98 atoms): 451 s on 8 vCPUs (AMD EPYC).", "r²SCAN+rVV10 points that relax a cluster (first steps chosen on PET-OMat-S v1.0.0, corrected to them), in the DFT code, 3 runs (97 to 98 atoms): 75 to 1,427 s each on 8 vCPUs (AMD EPYC, Intel Xeon).", "r²SCAN+rVV10 points that relax a cluster, with the search for lower states (first steps chosen on PET-MAD-S v1.6.0, corrected to them), in the DFT code (98 atoms): 1,067 s on 16 vCPUs (AMD EPYC).", "r²SCAN+rVV10 points that relax a cluster, with the search for lower states (first steps chosen on PET-OMat-S v1.0.0, corrected to them), in the DFT code, 2 runs (97 to 98 atoms): 173 to 719 s each on 16 vCPUs (AMD EPYC, Intel Xeon).", "r²SCAN+rVV10 points that relax a cluster, in the DFT code, 4 runs (97 to 98 atoms): 118 to 597 s each on 8 vCPUs (AMD EPYC, AMD EPYC 9755, Intel Xeon).", "r²SCAN+rVV10 points that relax a cluster, with the search for lower states, in the DFT code, 2 runs (98 atoms): 264 to 763 s each on 16 vCPUs (AMD EPYC, Intel Xeon).", "PBEsol points that relax a cluster, with the search for lower states, in the DFT code (98 atoms): 305 s on 16 vCPUs (AMD EPYC).", "rev-vdW-DF2 points that relax a cluster, with the search for lower states, in the DFT code (98 atoms): 435 s on 16 vCPUs (Intel Xeon).", "HSE06+D3(BJ) single point of a cluster on its slab, with the search for lower states, in the DFT code, 2 runs (97 to 98 atoms): 1,072 to 1,866 s each on 32 vCPUs (AMD EPYC 9755).", "r²SCAN+rVV10 single points of a cluster lifted off its slab, with the search for lower states, in the DFT code (2 atoms): 472 s on 8 vCPUs (AMD EPYC 9755).", "r²SCAN+rVV10 relaxation of a clean slab (96 atoms): 105 s on 16 vCPUs (AMD EPYC).", "test of whether clusters break a slab's bonds, on the learned potential PET-MAD-S v1.6.0 (100 atoms): 223 s on 4 vCPUs (AMD EPYC).", "test of whether clusters break a slab's bonds, on the learned potential PET-OMat-S v1.0.0 (100 atoms): 141 s on 4 vCPUs (AMD EPYC).", "drawing of a cluster's random starts, 8 runs (97 to 100 atoms): 2 to 3 s each on 4 vCPUs (AMD EPYC, Intel Xeon).", "PBEsol relaxation of a clean slab, 2 runs (96 atoms): 12 to 35 s each on 16 vCPUs (AMD EPYC).", "PBEsol points that relax a cluster, with the search for lower states (first steps chosen on PET-OMat-S v1.0.0, corrected to them), in the DFT code (97 atoms): 168 s on 16 vCPUs (AMD EPYC).", "rev-vdW-DF2 relaxation of a clean slab, 2 runs (96 atoms): 19 to 56 s each on 16 vCPUs (AMD EPYC).", "rev-vdW-DF2 points that relax a cluster, with the search for lower states (first steps chosen on PET-OMat-S v1.0.0, corrected to them), in the DFT code (97 atoms): 200 s on 16 vCPUs (AMD EPYC).", "r²SCAN+rVV10 single point of a clean slab, with the search for lower states, in the DFT code (96 atoms): 53 s on 16 vCPUs (AMD EPYC).", "r²SCAN+rVV10 states of a free atom in the DFT code (1 atoms): 75 s on 8 vCPUs (AMD EPYC).", "r²SCAN+rVV10 relaxation of a bulk metal in the DFT code (2 atoms): 17 s on 8 vCPUs (AMD EPYC).", "r²SCAN+rVV10 single point of a clean slab, for its band edges, in the DFT code (96 atoms): 10 s on one H200.", "PBEsol single point of a clean slab, with the search for lower states, in the DFT code (96 atoms): 61 s on 16 vCPUs (AMD EPYC).", "PBEsol states of a free atom in the DFT code (1 atoms): 69 s on 8 vCPUs (AMD EPYC).", "PBEsol relaxation of a bulk metal in the DFT code (2 atoms): 9 s on 8 vCPUs (AMD EPYC).", "rev-vdW-DF2 single point of a clean slab, with the search for lower states, in the DFT code (96 atoms): 62 s on 16 vCPUs (AMD EPYC).", "rev-vdW-DF2 states of a free atom in the DFT code (1 atoms): 124 s on 8 vCPUs (AMD EPYC).", "rev-vdW-DF2 relaxation of a bulk metal in the DFT code (2 atoms): 12 s on 8 vCPUs (AMD EPYC).", "HSE06+D3(BJ) single point of a clean slab, with the search for lower states, in the DFT code (96 atoms): 27 s on one H200.", "HSE06+D3(BJ) states of a free atom in the DFT code (1 atoms): 41 s on 8 vCPUs (AMD EPYC).", "HSE06+D3(BJ) single point of a clean slab, for its band edges, in the DFT code (96 atoms): 9 s on one H100."]}